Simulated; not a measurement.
{"reaction": "TiI4 + CH3CH(CH3)OH → Ti(CH3CH(CH3)O)I3 + HI", "what": "Protolysis in the gas: the CH3CH(CH3)O of CH3CH(CH3)OH takes the place of I on Ti, and that leaves with its H.", "abbreviations": {"CH3CH(CH3)O": "isopropoxide"}, "about": "One reaction of two uncharged molecules in the gas. The first is a precursor for atomic layer or chemical vapour deposition, a fragment of one or the product of its earlier exchanges, and the other a co-reactant, etchant, by-product or radical that it may meet. Such reactions run where doses overlap, and are only analogues of those on a surface. The reaction was listed by rule, so the same pair may react faster in another way, and its molecules may never have been made. Each is taken as a monomer, though some, such as BH3 and many of Al's, dimerise. Formulas show which atoms are joined, and no multiple bonds.", "method": {"program": "PySCF 2.15.1, in Gaussian basis sets with density fitting. Elements beyond Kr have scalar-relativistic core potentials, and lighter ones no relativity.", "search": "The learned potential OrbMol-v2 searched each molecule's shapes, conformers and spins. It sought the path from random guesses with the bonds half made, and by drawing the free molecules together, and followed each saddle down on both sides. Isomers of one complex are taken to interconvert freely.", "structures": "The lowest few forms of each molecule and the lowest path's saddles were relaxed in ωB97X-D3(BJ), in def2-TZVP with def2-SVP on C and H. So were that path's intermediates, and the reactants' complex and the deepest one where the potential binds them by over 34 kJ/mol, in one whole spin. That functional also gave the harmonic vibrations (by finite differences), the dipoles, the Mayer bond orders and the Hirshfeld charges, whose free atoms are spherical, spin-restricted Hartree–Fock ones.", "energies": "Single points on those structures in def2-TZVPD, with no counterpoise correction. ωB97M-V is the main method, and each molecule has the spin that is lowest in it. Open shells are unrestricted, and so is a singlet saddle, pair's complex or molecule with a partly filled d shell, where ωB97X-D3(BJ) finds that lower. Those states were tested for stability only in that functional, from which the others start. The d⁰ molecules of Cr, Ru and Os were tested too, unless a doubt says otherwise, but are taken as open shells only where all four functionals prefer that by 8 kJ/mol or more, since exact exchange favours it. Other singlet molecules are restricted and untested. r²SCAN has no exact exchange, and usually puts barriers too low. Spin–orbit coupling is left out, but for the levels of free O, OH and halogen atoms, which are from separate first-order PBE0 runs in our DFT code.", "thermal_terms": "Ideal gases at 1 bar, of rigid rotors with unscaled harmonic vibrations, each in one conformer. The entropy of modes under about 100 cm⁻¹ is damped by Grimme's formula. All the methods share these terms.", "rates": "Transition-state theory from the free reactants over each saddle, with Eckart's tunnelling. That is in series with their meeting, as hard spheres 5 Å across, and with the products' parting, by detailed balance with such a meeting (or for a single product, with its falling apart at kT/h). They're forward rates, in the limit of high pressure, with any complex in a steady state. An error of 10 kJ/mol changes one eightfold at 300 °C. The shared entropies' error can be tenfold too, and isn't in the spread."}, "known_errors": ["Against measurements on small molecules, ωB97M-V missed three of our five marks. Its reaction enthalpies are off by 7 kJ/mol on average (8%) in 27 cases with no transition metal, which passed, and by 20 (24%) in 14 with one, which missed. Its 16 rates of abstraction are off threefold on average, which passed. Its 12 other rates are off twentyfold, and their changes between like cases by 106%, which missed. The worst are its only two of transition metals: Ti(NMe2)4 with NH3 is ten million times too slow, for no known reason, and Fe(CO)4 with H2, which changes spin, 20,000 times too fast. Its 20 activation energies are off by 7 kJ/mol (42%), which missed. In that order CCSD(T), which lacks that Ti case, is off by 6%, 16%, elevenfold, eightfold and 21%. Four more cases have no calculated rate. Nearly all the rates are of silanes and germanes, and none is of Mo, W, Ru, Rh or Ir, nor of an exchange between centres, a silylation, an addition to an oxo or a transfer of O.", "In 47 random cases with a rate, most of them small, a separate search from other random starts gave one over ten times higher in 1 (2%), by 300,000 times, and over ten times lower in 2.", "DFT refines only the potential's lowest saddle for a stage, unless that fails. "], "molecules": {"TiI4": {"spin": "singlet", "reacting_bonds": ["Ti–I 2.49 Å, order 1.33"], "dipole_D": 0.0, "symmetry_number": 12}, "CH3CH(CH3)OH": {"spin": "singlet", "reacting_bonds": ["H–O 0.96 Å, order 0.98"], "dipole_D": 1.7, "symmetry_number": 1}, "Ti(CH3CH(CH3)O)I3": {"spin": "singlet", "reacting_bonds": ["Ti–O 1.71 Å, order 1.24"], "dipole_D": 4.0, "symmetry_number": 1}, "HI": {"spin": "singlet", "reacting_bonds": ["H–I 1.61 Å, order 0.99"], "dipole_D": 0.51, "symmetry_number": 1}}, "reaction_enthalpy_at_298_K_kJ_mol": {"ωB97M-V": -46.3, "PBE0-D3(BJ)": -30.8, "r²SCAN-D4": -35.1, "range": "15.5 kJ/mol, 41% of their mean size", "signs": "agree"}, "of_which_zero_point_kJ_mol": -12.9, "reaction_entropy_at_298_K_J_mol_K": 1.5, "ωB97M-V_reaction_free_energy_at_1_bar_kJ_mol": {"100 °C": -46.4, "200 °C": -46.0, "300 °C": -45.7, "400 °C": -45.4}, "paths": [{"whole_spin": "singlet", "tries": 176, "path": "The lowest found. A lower one may exist.", "stages": [{"saddle_between": "the reactants' complex and the products' complex, by descents in DFT", "imaginary_mode_cm-1": "957i", "enthalpy_over_the_free_reactants_at_298_K_kJ_mol": {"ωB97M-V": 10.8, "PBE0-D3(BJ)": 5.9, "r²SCAN-D4": 4.3, "range": "6.5 kJ/mol, of values near zero", "signs": "agree"}, "of_which_zero_point_kJ_mol": -14.4, "entropy_at_298_K_J_mol_K": -165.2, "parting": ["Ti–I 3.13 Å, order 0.42", "H–O 1.35 Å, order 0.24"], "forming": ["Ti–O 1.84 Å, order 0.82", "H–I 1.77 Å, order 0.67"], "charge_on_the_first_reactants_atoms_e": -0.1, "structure_Å": "Ti 0.00 0.00 0.00; I 0.49 0.56 2.40; I -1.18 -2.21 0.27; I 1.98 2.30 -0.77; I -1.84 1.34 -1.07; C 3.05 -1.72 -2.38; H 3.26 -2.55 -3.07; H 3.39 -0.79 -2.85; H 3.63 -1.88 -1.46; C 1.56 -1.67 -2.09; H 1.23 -2.60 -1.60; C 0.70 -1.38 -3.30; H -0.37 -1.35 -3.03; H 0.84 -2.18 -4.06; H 0.97 -0.42 -3.76; O 1.34 -0.63 -1.10; H 1.91 0.58 -1.21"}], "lowest_complexes_found": [{"what": "the reactants' complex", "enthalpy_over_the_free_reactants_at_298_K_kJ_mol": {"ωB97M-V": -53.1, "PBE0-D3(BJ)": -49.9, "r²SCAN-D4": -42.7, "range": "10.4 kJ/mol, 21% of their mean size", "signs": "agree"}, "entropy_at_298_K_J_mol_K": -164.3, "parting": ["Ti–I 2.59 Å, order 1.08", "H–O 0.97 Å, order 0.92"], "forming": ["Ti–O 2.16 Å, order 0.34", "H–I 2.68 Å, order 0.04"], "charge_on_the_first_reactants_atoms_e": -0.2}]}], "rates": {"°C": [100, 200, 300, 400], "log10_rate_constant_cm3_per_molecule_and_s": {"ωB97M-V": [-16.5, -16.2, -15.9, -15.7], "PBE0-D3(BJ)": [-15.8, -15.6, -15.5, -15.3], "r²SCAN-D4": [-15.6, -15.5, -15.3, -15.2], "range": [0.9, 0.7, 0.6, 0.5]}, "ωB97M-V_log10_chance_per_collision": [-6.9, -6.7, -6.5, -6.3], "ωB97M-V_limited_at_300_°C_by": "a saddle", "ωB97M-V_tunnelling_factor_at_the_highest_saddle": [1.7, 1.4, 1.3, 1.2]}, "notes_on_the_results": {"doubts": ["TiI4 didn't converge in PW6B95-D3(BJ)."]}, "run_times": ["search over shapes, conformers and spins, with the learned potential OrbMol-v2, 4 runs (2 to 15 atoms): 7 to 42 s each on 4 vCPUs (AMD EPYC, Intel Xeon).", "ωB97X-D3(BJ) relaxations and vibrations, and single points in four functionals, in PySCF, 2 runs (5 to 15 atoms): 1,523 to 1,816 s each on 8 vCPUs (AMD EPYC, Intel Xeon).", "ωB97X-D3(BJ) relaxations and vibrations, and single points in four functionals, in PySCF, 2 runs (2 to 12 atoms): 11 to 201 s each on 4 vCPUs (AMD EPYC).", "search for a reaction's path, with the learned potential OrbMol-v2, 2 runs (17 atoms): 409 to 465 s each on 16 vCPUs (AMD EPYC).", "ωB97X-D3(BJ) saddle search and vibrations, and single points in four functionals, in PySCF (17 atoms): 4,583 s on 16 vCPUs (AMD EPYC).", "ωB97X-D3(BJ) relaxation of a complex, its vibrations, and single points in four functionals, in PySCF (17 atoms): 2,226 s on 16 vCPUs (Intel Xeon)."]}